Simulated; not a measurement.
{"formula": "MgPt3Sn5", "space_group": "C2/c", "property": "orbital make-up of the electronic states", "method": {"name": "r²SCAN, with Löwdin's projections of the states", "program": "our DFT code", "known_error": "In our tests on 61 crystals, our DFT code and VASP agreed within 0.05 eV on a centre and 1 point on a share nine times in ten, but another choice of orbitals often changes a share by 10 to 60% of itself, and typically moves a centre by 0.1 eV, or by 0.3 for an early metal's d and 0.7 for a metal's p."}, "notes": ["Our DFT code projects the states on free atoms' orbitals, made orthogonal by Löwdin's method, and our own script averages over energy, so counts and shares are approximate.", "A shell's centre is the mean energy of the middle 80% of its filled states, over all its element's atoms, and its marks are the means around their 10% and 90% points. Its count includes its share of the bonds, so a formally empty shell has one too.", "Energies are from the Fermi level, and states are counted down to −12 eV, or −17 for Sn 5s and Sn 5p. A shell may have gaps between its marks, so its centre is a mean and needn't be a level. Weight in a distant band can pull a mark far out, and the centre too.", "Densities of states are of both spins, and are converged to about 5%, except beside narrow peaks and in dips. Those at the Fermi level are averaged over about 0.1 eV, so beside a steep edge they take in its tail.", "The rest of the states lies in shells that aren't named, such as most elements' outer s, or in no orbital, as between the atoms. Most metals' empty p shells aren't projected on, so their neighbours' counts and shares take in part of that weight.", "These states are calculated without spin–orbit coupling, which would split Pt 5d and Sn 5p."], "structure": {"cell": {"a": 14.353, "b": 6.4, "c": 9.036, "beta": 108.64}, "sites": [["Mg", "4e", 0, 0.2557, 0.25], ["Pt", "4a", 0, 0, 0], ["Pt", "8f", 0.1688, 0.4923, 0.8351], ["Sn", "4e", 0, 0.7515, 0.25], ["Sn", "8f", 0.1634, 0.248, 0.5751], ["Sn", "8f", 0.1638, 0.2532, 0.0891]], "relaxed_in": "r²SCAN", "starting_structure": "a guess, made by putting other elements into another crystal's structure, and relaxing or resizing it with learned potentials"}, "values": {"filled_shells": {"Pt 5d": {"electrons_per_atom": 9.1, "centre_eV": -3.99, "lower_mark_eV": -5.6, "upper_mark_eV": -2.4}, "Sn 5s": {"electrons_per_atom": 1.5, "centre_eV": -7.7, "lower_mark_eV": -10.4, "upper_mark_eV": -2.0}, "Sn 5p": {"electrons_per_atom": 2.6, "centre_eV": -3.77, "lower_mark_eV": -7.9, "upper_mark_eV": -0.7}}, "states_at_the_fermi_level_per_eV_per_atom": 0.33, "mean_states_per_eV_per_atom_in_ranges_from_the_fermi_level": {"−1.5 to 0 eV": 0.38, "−0.3 to 0 eV": 0.34, "0 to 0.3 eV": 0.29, "0 to 1.5 eV": 0.31}, "shares_at_the_fermi_level_percent": {"Sn 5p": 50, "Pt 5d": 18, "Sn 5s": 17, "the rest": 15}, "states_at_the_fermi_level_per_eV_per_atom_of_its_element": {"Pt 5d": 0.18, "Sn 5s": 0.1, "Sn 5p": 0.29}}, "ground_state": {"method": "r²SCAN", "program": "our DFT code", "energy_above_hull_meV_per_atom": 0, "magnetic_order": "none"}, "notes_on_the_results": {"notes": ["Within 1.5 eV of the Fermi level the density of states, per eV and atom and averaged over about 0.1 eV, is highest (0.48) at the lower end of that range. Within 1.5 eV of the Fermi level it is lowest (0.27) at +0.30 eV."]}, "run_times": {"this_property": ["Our DFT code, r²SCAN single point with density of states (18 atoms, 144 k-points, 1,152-point k-mesh for the density of states): 1.7 min on 16 vCPUs (AMD EPYC)."]}}